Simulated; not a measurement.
{"series": "Adsorption of single atoms on amorphous Al₂O₃ with 7.2 F per nm²", "what_changes": "the element", "about": "These values are gathered from the members' own records, and the series may have further members that aren't given here. A pair of members is compared in the methods that have both. The methods disagree on it if two put it in opposite orders, each by more than any stated margin, and it's otherwise too close to tell if one is within that margin. Signs are counted likewise. A percentage is null where the mean size is within the margin. Agreement between methods doesn't show that they're right.", "quantities": [{"quantity": "adsorption energy, in eV", "methods_and_checks": ["Plane-wave PAW DFT, with one adsorbate in a periodic slab's cell. A learned potential proposed the poses, r²SCAN+rVV10 relaxed the best, and the other functionals took its lowest structure, which they relaxed again on metals and left as it was elsewhere, so another form may be lower in them. Each value is for the lowest structure found in which the adsorbate stays whole, counted from the clean slab and the free adsorbate, and is negative for binding. A member that reacted in every start, or in effect in its lowest structure, is missing. Reactions weren't searched for and no barrier was calculated, so a member with no remark on a lower product may be only metastable too. Members can also differ in their cell, as each one's coverage shows, and unlike surfaces in their slab's thickness and in how fully they're ended."], "members": [{"member": "H", "note": "0.9 per nm²; H bonded to the surface's O at 0.99 Å, reaching below the outermost atoms; counted from a metastable form of the clean slab; its class is unchecked against measurements", "r²SCAN+rVV10": -0.88, "rev-vdW-DF2": -1.0, "RPBE-D3": -0.91, "HSE06-D3": -0.88, "ωB97M-V": -0.55}, {"member": "N", "note": "0.9 per nm²; N bonded to the surface's O at 1.34 Å, with 2 Al–O bonds of the slab opened, reaching below the outermost atoms; counted from a metastable form of the clean slab; its class is unchecked against measurements", "r²SCAN+rVV10": -1.87, "rev-vdW-DF2": -2.26, "RPBE-D3": -2.11, "HSE06-D3": -1.99, "ωB97M-V": -1.81}, {"member": "O", "note": "0.9 per nm²; O bonded to the surface's Al at 1.83 Å, with 1 Al–O bond of the slab opened, reaching below the outermost atoms; counted from a metastable form of the clean slab; its class is unchecked against measurements", "r²SCAN+rVV10": -2.16, "rev-vdW-DF2": -2.48, "RPBE-D3": -2.07, "HSE06-D3": -1.99, "ωB97M-V": -2.08}, {"member": "F", "note": "0.9 per nm²; F bonded to the surface's Al at 1.76 Å, with 2 Al–O bonds of the slab opened; counted from a metastable form of the clean slab; its class is unchecked against measurements", "r²SCAN+rVV10": -2.62, "rev-vdW-DF2": -2.77, "RPBE-D3": -2.53, "HSE06-D3": -2.26, "ωB97M-V": -2.28}, {"member": "Cl", "note": "0.9 per nm²; Cl bonded to the surface's Al at 2.09 Å, with 1 Al–O and 1 Al–F bonds of the slab opened; counted from a metastable form of the clean slab; its class is unchecked against measurements", "r²SCAN+rVV10": -0.92, "rev-vdW-DF2": -0.87, "RPBE-D3": -0.92, "HSE06-D3": -0.75, "ωB97M-V": -0.57}], "agreement": {"margin": 0.05, "all methods": {"on_each_member's_sign": {"agree": 5, "disagree": 0}, "on_each_pair's_order": {"agree": 8, "disagree": 0, "too_close_to_tell": 2}}, "rev-vdW-DF2 against r²SCAN+rVV10": {"on_each_member's_sign": {"agree": 5, "disagree": 0}, "on_each_pair's_order": {"agree": 9, "disagree": 0, "too_close_to_tell": 1}, "mean_difference": -0.186, "mean_absolute_difference_as_percent_of_the_mean_size": 12.2, "mean_absolute_difference_in_changes_between_members_as_percent_of_their_mean_size": 22.9}, "RPBE-D3 against r²SCAN+rVV10": {"on_each_member's_sign": {"agree": 5, "disagree": 0}, "on_each_pair's_order": {"agree": 8, "disagree": 0, "too_close_to_tell": 2}, "mean_difference": -0.018, "mean_absolute_difference_as_percent_of_the_mean_size": 5.3, "mean_absolute_difference_in_changes_between_members_as_percent_of_their_mean_size": 16.5}, "HSE06-D3 against r²SCAN+rVV10": {"on_each_member's_sign": {"agree": 5, "disagree": 0}, "on_each_pair's_order": {"agree": 8, "disagree": 0, "too_close_to_tell": 2}, "mean_difference": 0.116, "mean_absolute_difference_as_percent_of_the_mean_size": 9.7, "mean_absolute_difference_in_changes_between_members_as_percent_of_their_mean_size": 23.9}, "ωB97M-V against r²SCAN+rVV10": {"on_each_member's_sign": {"agree": 5, "disagree": 0}, "on_each_pair's_order": {"agree": 9, "disagree": 0, "too_close_to_tell": 1}, "mean_difference": 0.232, "mean_absolute_difference_as_percent_of_the_mean_size": 13.7, "mean_absolute_difference_in_changes_between_members_as_percent_of_their_mean_size": 17.8}}}]}